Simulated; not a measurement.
{"formula": "ZrNb3O6", "space_group": "R-3", "property": "band gap", "method": {"name": "HSE06, without phonons or spin–orbit coupling, but for the values that name the coupling", "program": "dft", "known_error": "In our tests on 150 semiconductors to which it gave 1 to 4 eV, HSE06 missed the measured gap by 0.3 eV on average, and was up to about 1 eV too narrow in ionic ones."}, "notes": ["Coordinates of k are in the reciprocal axes of the conventional cell."], "structure": {"cell": {"a": 8.179, "c": 14.56}, "sites": [["Zr", "6c", 0, 0, 0.2232], ["Nb", "18f", 0.0217, 0.2093, 0.4224], ["O", "18f", 0.0219, 0.2042, 0.6722], ["O", "18f", 0.0799, 0.503, 0.8302]], "relaxed_in": "r²SCAN", "starting_structure": "a guess, made by putting other elements into another crystal's structure, and relaxing or resizing it with learned potentials"}, "values": {"band_gap_eV": 1.94, "gap_type": "indirect", "valence_top_at": "Γ", "conduction_bottom_at": "zone-boundary point k = (0, 0.5, 1)", "least_direct_gap_eV": 2.18, "least_direct_gap_at": "Γ", "band_gap_with_spin_orbit_eV": 1.94}, "ground_state": {"method": "r²SCAN", "program": "dft", "energy_above_hull_meV_per_atom": 0, "band_gap_eV": 1.22, "magnetic_order": "none"}, "notes_on_the_results": {"notes": ["Spin–orbit coupling doesn't change the gap in r²SCAN on this structure, and so is taken not to change HSE06's."]}, "run_times": {"this_property": ["HSE06 single point with band energies (20 atoms, 4×4×4 k-mesh, bands at 1 k-point): 66 s on 16 vCPUs (AMD EPYC).", "r²SCAN+SOC single point with band energies (20 atoms, 50 k-points, with a search for the band edges): 5.5 min on 16 vCPUs (AMD EPYC).", "Together these used 1.7 vCPU-hours.", "Of these, the runs added for a study of the band edges with spin–orbit coupling used 87 vCPU-minutes."]}}